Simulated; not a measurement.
{"subject": "A substitution in water: the Si–O bond of SiH(SiH₃)₂–OH, attacked in water by OH⁻, with 3 further water molecules", "context": "The cluster is a free molecule that stands for one site of silicon, with no lattice to hold it. The etchant is met in TMAH, KOH and ammonia baths. Clusters and etchants are crossed systematically, so this needn't be a workable etch, and one step's rate isn't a film's etch rate.", "cluster_smiles": "[SiH3][SiH:1]([SiH3])[OH:2]", "etchant_smiles": "[OH-:3]", "numbered_atoms": "1 is the centre, 2 leaves it, and 3 or an atom like it attacks. Protons on N, O, S and halogens are free to move, so the names are of the starting forms.", "total_charge": -1, "method": {"search": "A learned potential (OrbMol-v2), with a correction for the solvent that we fitted to DFT, searched at random for the complexes, intermediates and saddles, with protons passing directly or by way of the other molecules. It kept only paths on which the named etchant breaks the named bond, though a water may bind the centre too, and which leave the cluster's other bonds whole. So an attack by another of the molecules, on another bond or on a capping group may be faster. Most of that search ran on a quicker network that we taught to copy the potential, which then refined the lowest. All structures are closed shells, so no path by way of radicals, or of the solid's own electrons and holes, was searched.", "structures_and_vibrations": "B3LYP-D4 in PySCF, in a C-PCM continuum of water with SMD's radii (but at least 2 Å for metals), then converged the lowest candidates, followed each saddle downhill to both its ends by relaxations in short steps, and gave the vibrations, by differences of its forces. Its basis is def2-SVP on H to F, and def2-TZVP on heavier atoms without the main groups' f functions, with diffuse functions on N, chalcogens and halogens. Every structure, vibration and energy here is from DFT or beyond. ", "energies": "Final energies are single points by PySCF, in the def2-TZVPD basis with density fitting, in SMD's continuum of water at 25 °C, with SMD18's radii for Br and I and at least 2 Å for each metal. Elements past Kr have def2's scalar-relativistic core potentials, and there is no other relativity, no spin–orbit coupling and no counterpoise correction. The second continuum is C-PCM, with 1.2 times the van der Waals radii (1.32 Å for H, and at least 2.4 Å for metals) and no surface tensions. The values in a vacuum are on the same structures. There most ions with two or more negative charges don't bind their last electrons, which only the basis holds in. CCSD(T) is a composite estimate of its basis limit in a vacuum, with ωB97M-V's solvation energy added: Hartree–Fock in quadruple zeta, MP2's correlation extrapolated from triple and quadruple zeta (both by PySCF), and Psi4's DLPNO-CCSD(T) less its local MP2 in triple zeta, with its normal cut-offs, but for a tight one on pairs and looser ones on triples. The bases are jun-cc-pV(n+d)Z for H, B to F and Al to Cl, cc-pwCVnZ for the d block, and aug-cc-pwCVnZ less its highest diffuse shell for the heavier p block, with core potentials from Cu on. The d block's outer cores and the heavier p block's d shells are correlated, and other cores are frozen. On 14 small reactions of ours, the local approximation was 0.014 eV (0.6% of their mean size) from canonical CCSD(T) on average, and at most 0.04 eV (3%), and bound every complex a little too weakly.", "charges_and_bond_orders": "Charges, Wiberg's bond orders (both in intrinsic atomic orbitals) and frontier levels are ωB97M-V's in SMD. Atoms are numbered by their lines in that point's own structure, and angles are in degrees.", "free_energies": "A free energy adds to each method's energy the zero-point and thermal terms of a rigid rotor and harmonic oscillator, with Grimme's free-rotor entropy for soft modes, at 1 mol/L. Each state is the lowest arrangement that was found for it, with no symmetry number or entropy of conformers, so values are for one bond. Changes of conformer and of hydrogen bonds, the moves of protons away from an intermediate's centre or within the reactants' and products' complexes, and a metal's uptake of water are all taken to be fast.", "barriers_and_rates": "The barrier is the largest rise in free energy along the path, from the separate reactants, their complex, or any intermediate that is reached before that rise's top. B3LYP-D4, with estimated thermal terms, judges which minima off the path are so reached. But where such a minimum seemed deep enough to raise the barrier, and its way in lay within about 30 kJ/mol of that top, ωB97M-V at 25 °C settles it for all methods. Every method's barrier is along the path that is lowest by ωB97M-V, which needn't be its own lowest. Rates are Eyring's, with no tunnelling or recrossing. The continuum is that of pure water at 25 °C at every temperature, which is a rough stand-in for a hot or concentrated bath, and its own entropy is counted in the energy. Bringing molecules together costs a gas's entropy here, so a barrier from the separate reactants probably grows too fast with temperature, by roughly 15 kJ/mol in 100 K, and these rates give no reliable activation energy."}, "known_errors": "These calculations missed their check against measurements, in every method. On 31 measured rates of molecules in water, ωB97M-V's barriers are 13 kJ/mol (17%) off on average, which is over a hundredfold in rate. It orders 49 of 53 clearly different pairs of molecules' rates rightly, but its differences are about as far off as the measured ones are large. Against 19 etch rates of Si, Ge and their compounds, each taken as one site's barrier, it's 27 kJ/mol (30%) off, and orders only 16 of 21 clear pairs rightly, so it doesn't predict selectivities. Its 22 activation energies are 30 kJ/mol (51%) too low on average. No molecule tested an oxidation, fluoride's attack on Si, or any bond of Si or Ge but Si–O, and nothing tested HfO₂, ZrO₂, a low-k film or any III–V compound but AlN. For Si–O bonds, ωB97M-V's barriers are 13 kJ/mol (19%) too high on average for four methylsiloxanes with H₃O⁺ and OH⁻, but 30 (30%) too low against six etch rates of silica. Water's own path also runs in such a bath, so a barrier above water's doesn't mean that this etchant slows the step. In our own tests, three new searches in place of the one, with an earlier and less thorough way of following them up, moved 102 barriers by 4 kJ/mol (6%) on average, 13 of them by over 10, and by at most 26. Converging and vibrating the structures again in a triple-zeta basis on every atom moved 21 smaller cases' barriers by 1.2 kJ/mol (1.4%) on average, and by at most 4. The forces leave out the grid's response. Adding it, on a finer grid, moved 34 structures' free energies by 0.3 kJ/mol on average (0.4% of a typical barrier), and by at most 3.", "separate_reactants": {"about": "The zero of every level is the cluster alone at 1 mol/L, and the etchant together with its waters at 1 mol/L, each in the continuum.", "cluster": {"centre": "Si2", "centre's_charge": 0.7, "centre's_neighbours": [{"atoms": "Si2–O1", "group": "OH, which leaves", "length_ang": 1.676, "bond_order": 0.74, "charge": -0.91, "hydrogen_bonds_accepted": 0}, {"atoms": "Si2–Si3", "group": "SiH₃", "length_ang": 2.355, "bond_order": 0.96, "charge": 0.35, "angle_from_the_leaving_atom": 112}, {"atoms": "Si2–Si4", "group": "SiH₃", "length_ang": 2.355, "bond_order": 0.96, "charge": 0.35, "angle_from_the_leaving_atom": 112}, {"atoms": "Si2–H6", "group": "H", "length_ang": 1.486, "bond_order": 0.93, "charge": -0.14, "angle_from_the_leaving_atom": 104}], "highest_filled_eV": -9.28, "lowest_empty_eV": 0.769}, "etchant_with_its_waters": {"molecules": "OH⁻ + 3 H₂O", "highest_filled_eV": -9.85}}, "mechanism": "associative: the centre takes a new group, and the bond breaks afterwards", "lowest_path_found": [{"point": "the reactants' complex", "molecules": "Si₃H₇O⁻ + 4 H₂O", "free_energy_at_25_C_kJ_per_mol": {"ωB97M-V": -13.7, "PBE0-D3(BJ)": -15.2, "r²SCAN-D4": -18.6, "LC-ωPBE-D3(BJ)": -9.6, "CCSD(T)": -17.1, "ωB97M-V in C-PCM": -18.0}, "energy_without_thermal_terms_by_ωB97M-V_kJ_per_mol": -75.9, "centre": "Si2", "centre's_charge": 0.72, "centre's_neighbours": [{"atoms": "Si2–O4", "group": "O, which leaves", "length_ang": 1.619, "bond_order": 0.89, "charge": -1.02, "hydrogen_bonds_accepted": 3}, {"atoms": "Si2–Si1", "group": "SiH₃", "length_ang": 2.362, "bond_order": 0.94, "charge": 0.31, "angle_from_the_leaving_atom": 113}, {"atoms": "Si2–Si3", "group": "SiH₃", "length_ang": 2.362, "bond_order": 0.94, "charge": 0.31, "angle_from_the_leaving_atom": 113}, {"atoms": "Si2–H12", "group": "H", "length_ang": 1.502, "bond_order": 0.88, "charge": -0.19, "angle_from_the_leaving_atom": 113}]}, {"point": "saddle 1", "what": "Between the two ends of its descents, Si2–O7 forms.", "unstable_mode_per_cm": "82i", "that_mode_mostly_changes": ["Si2–O7"], "free_energy_at_25_C_kJ_per_mol": {"ωB97M-V": 34.7, "PBE0-D3(BJ)": 39.7, "r²SCAN-D4": 31.9, "LC-ωPBE-D3(BJ)": 41.5, "CCSD(T)": 39.5, "ωB97M-V in C-PCM": 31.3}, "energy_without_thermal_terms_by_ωB97M-V_kJ_per_mol": -34.0, "centre": "Si2", "centre's_charge": 0.7, "centre's_neighbours": [{"atoms": "Si2–O4", "group": "OH, which leaves", "length_ang": 1.677, "bond_order": 0.73, "charge": -0.91, "hydrogen_bonds_accepted": 0}, {"atoms": "Si2–Si1", "group": "SiH₃", "length_ang": 2.35, "bond_order": 0.95, "charge": 0.35, "angle_from_the_leaving_atom": 114}, {"atoms": "Si2–Si3", "group": "SiH₃", "length_ang": 2.35, "bond_order": 0.95, "charge": 0.34, "angle_from_the_leaving_atom": 114}, {"atoms": "Si2–O7", "group": "OH", "length_ang": 2.826, "bond_order": 0.07, "charge": -0.94, "hydrogen_bonds_accepted": 3, "angle_from_the_leaving_atom": 70}, {"atoms": "Si2–H12", "group": "H", "length_ang": 1.495, "bond_order": 0.9, "charge": -0.17, "angle_from_the_leaving_atom": 102}]}, {"point": "intermediate 1", "what": "an adduct", "molecules": "Si₃H₉O₂⁻ + 3 H₂O", "free_energy_at_25_C_kJ_per_mol": {"ωB97M-V": 12.3, "PBE0-D3(BJ)": 20.0, "r²SCAN-D4": 17.1, "LC-ωPBE-D3(BJ)": 19.9, "CCSD(T)": 18.9, "ωB97M-V in C-PCM": 7.2}, "energy_without_thermal_terms_by_ωB97M-V_kJ_per_mol": -62.5, "centre": "Si2", "centre's_charge": 0.75, "centre's_neighbours": [{"atoms": "Si2–O4", "group": "OH, which leaves", "length_ang": 1.86, "bond_order": 0.47, "charge": -0.92, "hydrogen_bonds_accepted": 1}, {"atoms": "Si2–Si1", "group": "SiH₃", "length_ang": 2.365, "bond_order": 0.93, "charge": 0.28, "angle_from_the_leaving_atom": 92}, {"atoms": "Si2–Si3", "group": "SiH₃", "length_ang": 2.359, "bond_order": 0.94, "charge": 0.32, "angle_from_the_leaving_atom": 93}, {"atoms": "Si2–O6", "group": "OH", "length_ang": 1.862, "bond_order": 0.47, "charge": -0.92, "hydrogen_bonds_accepted": 1, "angle_from_the_leaving_atom": 171}, {"atoms": "Si2–H12", "group": "H", "length_ang": 1.488, "bond_order": 0.89, "charge": -0.18, "angle_from_the_leaving_atom": 86}]}, {"point": "saddle 2", "what": "Between the two ends of its descents, Si2–O4 breaks and H19 moves from O6 to O4.", "unstable_mode_per_cm": "63i", "that_mode_mostly_changes": ["Si2–O4"], "free_energy_at_25_C_kJ_per_mol": {"ωB97M-V": 34.5, "PBE0-D3(BJ)": 40.5, "r²SCAN-D4": 34.4, "LC-ωPBE-D3(BJ)": 41.4, "CCSD(T)": 39.9, "ωB97M-V in C-PCM": 32.3}, "energy_without_thermal_terms_by_ωB97M-V_kJ_per_mol": -37.3, "centre": "Si2", "centre's_charge": 0.71, "centre's_neighbours": [{"atoms": "Si2–O4", "group": "OH, which leaves", "length_ang": 2.503, "bond_order": 0.13, "charge": -0.92, "hydrogen_bonds_accepted": 2}, {"atoms": "Si2–Si1", "group": "SiH₃", "length_ang": 2.343, "bond_order": 0.95, "charge": 0.35, "angle_from_the_leaving_atom": 77}, {"atoms": "Si2–Si3", "group": "SiH₃", "length_ang": 2.343, "bond_order": 0.96, "charge": 0.36, "angle_from_the_leaving_atom": 78}, {"atoms": "Si2–O6", "group": "OH", "length_ang": 1.688, "bond_order": 0.71, "charge": -0.88, "hydrogen_bonds_accepted": 1, "angle_from_the_leaving_atom": 76}, {"atoms": "Si2–H12", "group": "H", "length_ang": 1.507, "bond_order": 0.86, "charge": -0.2, "angle_from_the_leaving_atom": 173}]}, {"point": "the products' complex", "molecules": "Si₃H₇O⁻ + 4 H₂O", "free_energy_at_25_C_kJ_per_mol": {"ωB97M-V": -14.1, "PBE0-D3(BJ)": -15.4, "r²SCAN-D4": -19.3, "LC-ωPBE-D3(BJ)": -9.9, "CCSD(T)": -16.9, "ωB97M-V in C-PCM": -18.0}, "energy_without_thermal_terms_by_ωB97M-V_kJ_per_mol": -76.0, "centre": "Si2", "centre's_charge": 0.73, "centre's_neighbours": [{"atoms": "Si2–O4", "group": "OH₂, which leaves", "length_ang": 3.798, "bond_order": 0, "charge": -0.87, "hydrogen_bonds_accepted": 0}, {"atoms": "Si2–Si1", "group": "SiH₃", "length_ang": 2.362, "bond_order": 0.94, "charge": 0.31}, {"atoms": "Si2–Si3", "group": "SiH₃", "length_ang": 2.362, "bond_order": 0.94, "charge": 0.31}, {"atoms": "Si2–O5", "group": "O", "length_ang": 1.618, "bond_order": 0.89, "charge": -1.02, "hydrogen_bonds_accepted": 3}, {"atoms": "Si2–H12", "group": "H", "length_ang": 1.502, "bond_order": 0.87, "charge": -0.19}]}], "barrier": {"at_25_C_kJ_per_mol": {"ωB97M-V": 48.4, "PBE0-D3(BJ)": 55.7, "r²SCAN-D4": 53.0, "LC-ωPBE-D3(BJ)": 51.1, "CCSD(T)": 57.0, "ωB97M-V in C-PCM": 50.2}, "range_over_the_methods_kJ_per_mol": 8.6, "that_range_as_percent_of_ωB97M-V's_barrier": 18, "by_ωB97M-V_it_runs": "from the reactants' complex to saddle 1", "its_parts_by_ωB97M-V_kJ_per_mol": {"energy_in_a_vacuum": 47.4, "the_continuum": -5.6, "zero_point_energy": -1.3, "thermal_enthalpy": -4.3, "minus_T_times_entropy": 12.2}, "the_same_rise_by_the_structures'_B3LYP-D4_kJ_per_mol": 59.7}, "rates": [{"celsius": 25, "barrier_by_ωB97M-V_kJ_per_mol": 48.4, "log10_of_the_rate_per_second_with_1_mol_per_L_of_etchant": {"ωB97M-V": 4.3, "PBE0-D3(BJ)": 3.0, "r²SCAN-D4": 3.5, "LC-ωPBE-D3(BJ)": 3.8, "CCSD(T)": 2.8, "ωB97M-V in C-PCM": 4.0}, "log10_of_the_dilute_rate_constant_from_the_separate_reactants_by_ωB97M-V_L_per_mol_s": 6.7}, {"celsius": 80, "barrier_by_ωB97M-V_kJ_per_mol": 50.1, "log10_of_the_rate_per_second_with_1_mol_per_L_of_etchant": {"ωB97M-V": 5.5, "PBE0-D3(BJ)": 4.4, "r²SCAN-D4": 4.8, "LC-ωPBE-D3(BJ)": 5.0, "CCSD(T)": 4.2, "ωB97M-V in C-PCM": 5.2}}], "starts_in_the_search": 10174, "series": ["Si–OH, with H or SiH₃ on the centre, in which what changes is the number of SiH₃ groups on the centre", "SiH(SiH₃)₂–OH with each etchant"], "structures_ang": {"the separate cluster": ["O -0.884 -1.201 -1.616", "Si -0.354 0.138 -0.758", "Si -1.498 0.364 1.288", "Si 1.972 0.069 -0.392", "H -0.777 -2.074 -1.207", "H -0.682 1.289 -1.640", "H -1.045 1.600 1.982", "H -2.969 0.446 1.080", "H -1.213 -0.800 2.169", "H 2.719 -0.046 -1.674", "H 2.406 1.311 0.303", "H 2.326 -1.096 0.463"], "the reactants' complex": ["Si 2.300 -1.668 -0.534", "Si -0.007 -1.176 -0.635", "Si -0.584 -1.050 -2.922", "O -0.391 0.170 0.180", "O -0.121 1.678 3.642", "O -2.024 0.151 2.242", "O -1.465 2.186 -1.166", "O 1.509 1.562 1.353", "H 2.611 -2.933 -1.262", "H 3.118 -0.589 -1.157", "H 2.784 -1.832 0.867", "H -0.710 -2.391 -0.101", "H 0.171 0.028 -3.620", "H -2.035 -0.774 -3.127", "H -0.273 -2.330 -3.623", "H 0.800 1.040 0.864", "H -0.851 1.141 3.260", "H -2.086 -0.760 2.565", "H -1.417 0.104 1.439", "H -2.373 1.916 -1.367", "H -1.077 1.414 -0.659", "H 0.525 1.723 2.902", "H 1.597 2.390 0.859"], "saddle 1": ["Si -1.724 0.725 -2.139", "Si -1.790 -0.848 -0.395", "Si -2.316 0.192 1.646", "O -0.433 -1.830 -0.316", "O 1.684 -0.292 2.231", "O 3.139 -1.666 0.253", "O 0.508 0.695 0.172", "O 2.281 0.241 -1.629", "H -1.593 2.116 -1.631", "H -2.972 0.683 -2.959", "H -0.589 0.455 -3.062", "H -2.862 -1.844 -0.703", "H -3.748 -0.018 2.013", "H -1.496 -0.368 2.754", "H -2.096 1.661 1.597", "H 0.335 -1.263 -0.117", "H 1.194 0.180 1.459", "H 2.924 -1.045 -0.479", "H 2.691 -1.256 1.027", "H 0.167 1.596 0.244", "H 2.236 0.389 2.641", "H 1.565 0.510 -0.941", "H 2.896 0.988 -1.666"], "intermediate 1": ["Si 0.456 0.512 -1.692", "Si 0.652 0.136 0.635", "Si 2.698 0.762 1.627", "O -0.150 1.768 1.025", "O -3.183 -1.248 -0.165", "O 1.220 -1.618 0.372", "O -2.698 1.496 0.276", "O -0.921 -2.875 -0.617", "H 0.630 1.949 -2.064", "H -0.883 0.117 -2.221", "H 1.453 -0.256 -2.499", "H -0.435 -0.464 1.456", "H 2.983 2.226 1.532", "H 2.719 0.436 3.086", "H 3.877 0.061 1.037", "H 0.282 2.539 0.628", "H -2.348 -1.741 -0.321", "H -2.927 -0.309 -0.029", "H 1.997 -1.709 -0.199", "H -1.749 1.658 0.548", "H -2.798 1.963 -0.567", "H -0.083 -2.447 -0.276", "H -0.789 -2.957 -1.573"], "saddle 2": ["Si -1.814 0.842 1.456", "Si -1.254 0.432 -0.782", "Si -1.674 -1.784 -1.416", "O 0.520 -0.803 0.479", "O 1.445 3.081 0.310", "O 0.188 1.086 -1.368", "O 2.071 0.809 1.777", "O 2.303 -1.849 -1.122", "H -0.787 1.666 2.147", "H -3.108 1.579 1.590", "H -1.974 -0.428 2.217", "H -2.197 1.283 -1.594", "H -1.832 -2.678 -0.237", "H -2.915 -1.931 -2.234", "H -0.554 -2.312 -2.244", "H 0.151 -1.486 1.056", "H 0.927 2.627 -0.381", "H 1.728 2.330 0.886", "H 0.948 0.569 -1.055", "H 2.970 0.497 1.602", "H 1.458 0.145 1.291", "H 1.808 -2.193 -1.880", "H 1.591 -1.484 -0.498"], "the products' complex": ["Si -1.247 -1.515 -2.353", "Si -1.468 -0.193 -0.408", "Si -2.054 1.984 -1.109", "O -0.061 -1.050 3.014", "O -0.128 -0.209 0.499", "O 1.990 -1.596 -0.193", "O 3.486 0.371 1.161", "O 1.183 1.998 1.049", "H -0.938 -2.940 -2.037", "H -2.500 -1.502 -3.162", "H -0.151 -1.014 -3.230", "H -2.668 -0.728 0.318", "H -0.990 2.591 -1.959", "H -2.276 2.909 0.040", "H -3.309 1.973 -1.916", "H 0.864 -0.918 3.270", "H -0.103 -0.736 2.064", "H 1.147 -1.103 0.055", "H 1.919 -2.453 0.253", "H 3.069 -0.394 0.705", "H 2.755 1.027 1.197", "H 0.636 1.178 0.844", "H 0.844 2.319 1.898"]}, "run_times": ["search by a learned potential (OrbMol-v2) plus a model of solvation, 3 runs (11 to 23 atoms): 17 to 1,343 s each on 16 vCPUs (AMD EPYC).", "convergence of saddles, with the descents to their ends, by B3LYP-D4 in C-PCM water, in PySCF, 2 runs (23 atoms): 591 to 677 s each on 8 vCPUs (Intel Xeon).", "relaxation of the lowest candidates by B3LYP-D4 in C-PCM water, in PySCF, 3 runs (23 atoms): 283 to 352 s each on 8 vCPUs (AMD EPYC, Intel Xeon).", "vibrations by B3LYP-D4 in C-PCM water, in PySCF, 5 runs (23 atoms): 396 to 649 s each on 16 vCPUs (AMD EPYC, Intel Xeon).", "relaxation of the lowest candidates by B3LYP-D4 in C-PCM water, in PySCF, 3 runs (3 to 12 atoms): 17 to 125 s each on 4 vCPUs (AMD EPYC).", "vibrations by B3LYP-D4 in C-PCM water, in PySCF, 3 runs (3 to 12 atoms): 7 to 205 s each on 4 vCPUs (AMD EPYC).", "search by a learned potential (OrbMol-v2) plus a model of solvation (3 atoms): 10 s on 4 vCPUs (AMD EPYC).", "def2-TZVPD single points in PySCF, in four functionals in SMD water, and in ωB97M-V also in C-PCM and a vacuum, 8 runs (3 to 23 atoms): 18 to 618 s each on 4 vCPUs (AMD EPYC, Intel Xeon)."]}